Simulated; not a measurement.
{"formula": "La2Au3Al4Si2", "space_group": "Cmmm", "property": "Bader charges", "method": {"name": "r²SCAN, with Bader's analysis of the density", "program": "our DFT code", "known_error": "In our tests on over 100 crystals, our DFT code's and VASP's mean charges of an element differed by 0.01 e in the median, and by about 0.3 e at most, in perchlorates, where our DFT code's match a calculation with all the electrons."}, "notes": ["Sites are numbered by element in the order of the structure's list, and are given only where an element's atoms differ by 0.05 e or more.", "A Bader charge is not an oxidation state: in a salt it's usually smaller, and in an alloy it also counts how the atoms share the space.", "Our own script averages the atoms' charges, and gives any maximum of the density on a bond between two like atoms of a non-metal or metalloid to those atoms.", "Electrons between the atoms, as in an electride, count as an atom's unless the density has a maximum there.", "The values leave out spin–orbit coupling."], "values": {"mean_charges_e": {"La": 1.54, "Au": -2.97, "Al": 1.75, "Si": -0.58}, "charges_of_unlike_sites_e": {"Au1": -3.66, "Au2": -2.62}, "mean_basin_volumes_Å3": {"La": 22.1, "Au": 34.2, "Al": 8.4, "Si": 21.5}}, "structure": {"cell": {"a": 4.298, "b": 23.945, "c": 4.337}, "sites": [["La", "4i", 0, 0.1756, 0], ["Au", "2a", 0, 0, 0], ["Au", "4j", 0, 0.3784, 0.5], ["Al", "4i", 0, 0.4389, 0], ["Al", "4j", 0, 0.061, 0.5], ["Si", "4j", 0, 0.2748, 0.5]], "relaxed_in": "r²SCAN", "starting_structure": "a guess, made by putting other elements into another crystal's structure, and relaxing or resizing it with learned potentials"}, "ground_state": {"method": "r²SCAN", "program": "our DFT code", "energy_above_hull_meV_per_atom": 0, "magnetic_order": "none"}, "run_times": {"this_property": ["Our DFT code, r²SCAN single point with Bader charges (11 atoms, 480 k-points): 13 s on 16 vCPUs (AMD EPYC)."]}}